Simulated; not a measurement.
{"formula": "K6InS4Cl", "space_group": "P6_3mc", "property": "orbital make-up of the electronic states", "method": {"name": "r²SCAN+rVV10, with Löwdin's projections of the states", "program": "our DFT code", "known_error": "In our tests on 61 crystals, our DFT code and VASP agreed within 0.05 eV on a centre and 1 point on a share nine times in ten, but another choice of orbitals often changes a share by 10 to 60% of itself, and typically moves a centre by 0.1 eV, or by 0.3 for an early metal's d and 0.7 for a metal's p."}, "notes": ["Our DFT code projects the states on free atoms' orbitals, made orthogonal by Löwdin's method, and our own script averages over energy, so counts and shares are approximate.", "A shell's centre is the mean energy of the middle 80% of its filled states, over all its element's atoms, and its marks are the means around their 10% and 90% points. Its count includes its share of the bonds, so a formally empty shell has one too.", "Energies are from the valence-band top, and states are counted down to −17 eV. A shell may have gaps between its marks, so its centre is a mean and needn't be a level. Weight in a distant band can pull a mark far out, and the centre too.", "The shares of the highest filled and the lowest empty state are means over any states that are degenerate with them. Those within 0.3 eV can differ, since a flatter band nearby can outweigh that state.", "These states are calculated without spin–orbit coupling, which would split In 5p.", "The remaining notes are on the crystal's structure and ground state.", "The gap in r²SCAN+rVV10 is typically 20 to 30% too narrow, by our tests."], "caution": "Some of these results are doubtful; see the notes after them.", "structure": {"cell": {"a": 10.241, "c": 7.478}, "sites": [["K", "6c", 0.1336, 0.8664, 0], ["K", "6c", 0.4723, 0.5277, 0.3072], ["In", "2b", "1/3", "2/3", 0.6962], ["S", "2b", "1/3", "2/3", 0.0306], ["S", "6c", 0.2017, 0.7983, 0.5911], ["Cl", "2a", 0, 0, 0.2574]], "relaxed_in": "r²SCAN+rVV10", "starting_structure": "a guess, made by putting other elements into another crystal's structure, and relaxing or resizing it with learned potentials"}, "values": {"filled_shells": {"K 3p": {"electrons_per_atom": 6.0, "centre_eV": -12.82, "lower_mark_eV": -13.1, "upper_mark_eV": -12.5}, "In 5s": {"electrons_per_atom": 0.9, "centre_eV": -5.41, "lower_mark_eV": -11.1, "upper_mark_eV": -3.9}, "In 5p": {"electrons_per_atom": 1.7, "centre_eV": null, "lower_mark_eV": null, "upper_mark_eV": -1.4}, "S 3p": {"electrons_per_atom": 5.1, "centre_eV": -0.66, "lower_mark_eV": -2.3, "upper_mark_eV": -0.1}, "Cl 3p": {"electrons_per_atom": 5.8, "centre_eV": -1.93, "lower_mark_eV": -2.3, "upper_mark_eV": -1.3}}, "shares_within_0.3_eV_of_the_valence_band_top_percent": {"S 3p": 94, "Cl 3p": 2, "the rest": 4}, "shares_within_0.3_eV_of_the_conduction_band_bottom_percent": {"S 3p": 12, "In 5s": 7, "the rest": 80}, "shares_of_the_highest_filled_state_percent": {"S 3p": 97, "Cl 3p": 1, "the rest": 3}, "shares_of_the_lowest_empty_state_percent": {"S 3p": 8, "In 5s": 6, "the rest": 85}}, "ground_state": {"method": "r²SCAN+rVV10", "program": "our DFT code", "energy_above_hull_meV_per_atom": 0, "magnetic_order": "none"}, "notes_on_the_results": {"notes": ["Part of In 5p lies far down, among the s bands, which pull its lower mark down to −11.1 eV, and can pull its centre too, which comes out at −4.50 eV, so neither is given as a value.", "The highest energy at which K 3p holds most of the states is −12.28 eV, and the next band begins 1.05 eV above that.", "The rest of the states lies in shells that aren't named, such as most elements' outer s, or in no orbital, as between the atoms. At the conduction-band bottom it is so large that the named shells are a poor description. Most metals' empty p shells aren't projected on, so their neighbours' counts and shares take in part of that weight."]}, "run_times": {"this_property": ["Our DFT code, r²SCAN+rVV10 single point with density of states (24 atoms, 36 k-points, 392-point k-mesh for the density of states): 46 s on 16 vCPUs (AMD EPYC)."]}}